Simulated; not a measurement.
{"formula": "La6ZnGe2S14", "space_group": "P3", "property": "infrared spectrum", "method": {"name": "r²SCAN, from the harmonic vibrations at Γ and the Born charges", "program": "dft", "known_error": "In our tests of r²SCAN on 200 measured infrared and Raman lines of 41 crystals, half of the frequencies were within 1.6% and nine in ten within 7%, soft ones worst, but no intensity was compared with a measurement."}, "notes": ["By symmetry, the optical modes are 22A + 22E, seen in both Raman and infrared spectra.", "Only a few kinds of bond are examined in naming a mode's motion, so it may also stretch others.", "The lines are at their harmonic, transverse frequencies. Stability away from Γ wasn't calculated. Intensities are areas, averaged over directions and for a mole of the formula as it's written. A relative one has the largest as 100. Brackets give the direction of the field that is absorbed. Only the main shares of the kinetic energy are given.", "The remaining notes are on the crystal's structure and ground state.", "The gap in r²SCAN is typically 20 to 30% too narrow, by our tests."], "structure": {"cell": {"a": 10.365, "c": 5.853}, "sites": [["La", "3d", 0.125, 0.3547, 0], ["La", "3d", 0.357, 0.2301, 0.4952], ["Zn", "1a", 0, 0, 0.7433], ["Ge", "1b", "1/3", "2/3", 0.4188], ["Ge", "1c", "2/3", "1/3", 0.91], ["S", "1b", "1/3", "2/3", 0.7905], ["S", "1c", "2/3", "1/3", 0.2827], ["S", "3d", 0.0868, 0.2418, 0.5277], ["S", "3d", 0.1082, 0.5868, 0.2696], ["S", "3d", 0.2442, 0.159, 1.0015], ["S", "3d", 0.522, 0.1077, 0.7632]], "relaxed_in": "r²SCAN", "starting_structure": "a guess, made by putting other elements into another crystal's structure, and relaxing or resizing it with learned potentials"}, "values": {"infrared_active_lines": 44, "strongest_line_cm-1": 253, "its_intensity_km_per_mol": 2477, "total_intensity_km_per_mol": 11078, "highest_polar_longitudinal_frequency_cm-1": 436, "lines": [{"frequency_cm-1": 33, "symmetry": "A (∥ c)", "relative_intensity": 4, "raman_active": true, "kinetic_energy": "Zn 78%, La 17%", "motion": "stretches Zn–S"}, {"frequency_cm-1": 52, "symmetry": "A (∥ c)", "relative_intensity": 2, "raman_active": true, "kinetic_energy": "La 84%, S 16%"}, {"frequency_cm-1": 63, "symmetry": "E (⊥ c)", "relative_intensity": 2, "raman_active": true, "kinetic_energy": "La 52%, S 29%"}, {"frequency_cm-1": 77, "symmetry": "E (⊥ c)", "relative_intensity": 0, "raman_active": true, "kinetic_energy": "La 79%"}, {"frequency_cm-1": 83, "symmetry": "E (⊥ c)", "relative_intensity": 0, "raman_active": true, "kinetic_energy": "La 68%, Zn 22%"}, {"frequency_cm-1": 85, "symmetry": "A (∥ c)", "relative_intensity": 1, "raman_active": true, "kinetic_energy": "La 62%, S 19%, Ge 17%"}, {"frequency_cm-1": 89, "symmetry": "E (⊥ c)", "relative_intensity": 1, "raman_active": true, "kinetic_energy": "La 74%"}, {"frequency_cm-1": 98, "symmetry": "A (∥ c)", "relative_intensity": 0, "raman_active": true, "kinetic_energy": "La 83%"}, {"frequency_cm-1": 104, "symmetry": "E (⊥ c)", "relative_intensity": 0, "raman_active": true, "kinetic_energy": "La 80%"}, {"frequency_cm-1": 113, "symmetry": "E (⊥ c)", "relative_intensity": 11, "raman_active": true, "kinetic_energy": "Ge 35%, S 33%, La 26%"}, {"frequency_cm-1": 115, "symmetry": "A (∥ c)", "relative_intensity": 5, "raman_active": true, "kinetic_energy": "S 65%, Ge 22%"}, {"frequency_cm-1": 117, "symmetry": "E (⊥ c)", "relative_intensity": 0, "raman_active": true, "kinetic_energy": "Ge 39%, S 34%, La 26%"}, {"frequency_cm-1": 128, "symmetry": "A (∥ c)", "relative_intensity": 24, "raman_active": true, "kinetic_energy": "La 60%, S 24%"}, {"frequency_cm-1": 133, "symmetry": "E (⊥ c)", "relative_intensity": 12, "raman_active": true, "kinetic_energy": "La 51%, S 27%, Zn 18%"}, {"frequency_cm-1": 136, "symmetry": "A (∥ c)", "relative_intensity": 48, "raman_active": true, "kinetic_energy": "La 52%, S 42%"}, {"frequency_cm-1": 143, "symmetry": "E (⊥ c)", "relative_intensity": 18, "raman_active": true, "kinetic_energy": "S 75%, La 23%"}, {"frequency_cm-1": 145, "symmetry": "A (∥ c)", "relative_intensity": 1, "raman_active": true, "kinetic_energy": "La 41%, S 33%, Ge 26%"}, {"frequency_cm-1": 159, "symmetry": "E (⊥ c)", "relative_intensity": 0, "raman_active": true, "kinetic_energy": "S 79%"}, {"frequency_cm-1": 160, "symmetry": "A (∥ c)", "relative_intensity": 3, "raman_active": true, "kinetic_energy": "La 87%"}, {"frequency_cm-1": 167, "symmetry": "E (⊥ c)", "relative_intensity": 45, "raman_active": true, "kinetic_energy": "S 87%"}, {"frequency_cm-1": 172, "symmetry": "E (⊥ c)", "relative_intensity": 20, "raman_active": true, "kinetic_energy": "S 86%"}, {"frequency_cm-1": 180, "symmetry": "E (⊥ c)", "relative_intensity": 2, "raman_active": true, "kinetic_energy": "S 85%"}, {"frequency_cm-1": 187, "symmetry": "A (∥ c)", "relative_intensity": 0, "raman_active": true, "kinetic_energy": "S 84%"}, {"frequency_cm-1": 189, "symmetry": "A (∥ c)", "relative_intensity": 0, "raman_active": true, "kinetic_energy": "S 90%"}, {"frequency_cm-1": 197, "symmetry": "A (∥ c)", "relative_intensity": 1, "raman_active": true, "kinetic_energy": "S 86%", "motion": "turns GeS₄ groups"}, {"frequency_cm-1": 206, "symmetry": "E (⊥ c)", "relative_intensity": 2, "raman_active": true, "kinetic_energy": "S 92%", "motion": "bends GeS₄ groups"}, {"frequency_cm-1": 208, "symmetry": "E (⊥ c)", "relative_intensity": 2, "raman_active": true, "kinetic_energy": "S 92%", "motion": "bends GeS₄ groups"}, {"frequency_cm-1": 214, "symmetry": "A (∥ c)", "relative_intensity": 0, "raman_active": true, "kinetic_energy": "S 92%"}, {"frequency_cm-1": 218, "symmetry": "E (⊥ c)", "relative_intensity": 24, "raman_active": true, "kinetic_energy": "S 96%"}, {"frequency_cm-1": 233, "symmetry": "A (∥ c)", "relative_intensity": 13, "raman_active": true, "kinetic_energy": "S 87%"}, {"frequency_cm-1": 246, "symmetry": "A (∥ c)", "relative_intensity": 5, "raman_active": true, "kinetic_energy": "S 89%"}, {"frequency_cm-1": 249, "symmetry": "A (∥ c)", "relative_intensity": 6, "raman_active": true, "kinetic_energy": "S 89%"}, {"frequency_cm-1": 253, "symmetry": "E (⊥ c)", "relative_intensity": 100, "raman_active": true, "kinetic_energy": "S 90%"}, {"frequency_cm-1": 258, "symmetry": "A (∥ c)", "relative_intensity": 4, "raman_active": true, "kinetic_energy": "S 94%"}, {"frequency_cm-1": 259, "symmetry": "E (⊥ c)", "relative_intensity": 0, "raman_active": true, "kinetic_energy": "S 93%", "motion": "bends GeS₄ groups"}, {"frequency_cm-1": 272, "symmetry": "A (∥ c)", "relative_intensity": 0, "raman_active": true, "kinetic_energy": "S 93%"}, {"frequency_cm-1": 289, "symmetry": "E (⊥ c)", "relative_intensity": 1, "raman_active": true, "kinetic_energy": "S 96%"}, {"frequency_cm-1": 301, "symmetry": "E (⊥ c)", "relative_intensity": 17, "raman_active": true, "kinetic_energy": "S 96%"}, {"frequency_cm-1": 363, "symmetry": "A (∥ c)", "relative_intensity": 0, "raman_active": true, "kinetic_energy": "S 98%", "motion": "stretches Ge–S symmetrically"}, {"frequency_cm-1": 364, "symmetry": "A (∥ c)", "relative_intensity": 0, "raman_active": true, "kinetic_energy": "S 99%", "motion": "stretches Ge–S symmetrically"}, {"frequency_cm-1": 370, "symmetry": "E (⊥ c)", "relative_intensity": 42, "raman_active": true, "kinetic_energy": "S 70%, Ge 30%", "motion": "stretches Ge–S antisymmetrically"}, {"frequency_cm-1": 385, "symmetry": "E (⊥ c)", "relative_intensity": 0, "raman_active": true, "kinetic_energy": "S 68%, Ge 31%", "motion": "stretches Ge–S antisymmetrically"}, {"frequency_cm-1": 422, "symmetry": "A (∥ c)", "relative_intensity": 16, "raman_active": true, "kinetic_energy": "S 72%, Ge 28%", "motion": "stretches Ge–S antisymmetrically"}, {"frequency_cm-1": 426, "symmetry": "A (∥ c)", "relative_intensity": 7, "raman_active": true, "kinetic_energy": "S 71%, Ge 29%", "motion": "stretches Ge–S antisymmetrically"}]}, "ground_state": {"method": "r²SCAN", "program": "dft", "energy_above_hull_meV_per_atom": 0, "magnetic_order": "none"}, "notes_on_the_results": {"notes": ["The Born charges, as means over directions and each element's atoms, are 4.22 for La, 2.42 for Zn, 2.93 for Ge and −2.40 for S. A line's dipole needn't follow from the mean Born charges, since their principal values run from 3.45 to 5.13 for La and from −3.38 to −1.62 for S."]}, "run_times": {"this_property": ["r²SCAN DFPT Γ-point phonons, permittivity and Born charges with their ground state (23 atoms, 36 k-points, further k-points of its own for the field's response): 3.3 min on 16 vCPUs (Intel Xeon).", "r²SCAN DFPT Γ-point phonons with their ground state (23 atoms, 144 k-points): 10 min on 16 vCPUs (Intel Xeon).", "Together these used 3.5 vCPU-hours."]}}